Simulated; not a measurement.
{"material": "amorphous Si₅₆Ta₂₂Y₂₂ oxynitride with 23% N", "family": "silicate, aluminate and oxynitride glasses", "design": {"Al": 0, "Mg": 0, "Sr": 0, "La": 0, "Y": 22, "Sc": 0, "Ta": 22, "Ti": 0, "nitrogen": 23}, "nominal_atomic_percent": {"Si": 20.05, "Ta": 7.88, "Y": 7.88, "O": 49.44, "N": 14.77}, "method": "One small cell of this glass, which a learned potential quenched from the melt. r²SCAN in the DFT code relaxed the atoms without spin, in a cell whose volume the potential had set, and HSE06 was run on the result. A gap lies between a cell's highest filled and lowest empty levels at Γ, so tail and defect states count. The formation energy is from the elements' crystals and O₂ and N₂ molecules, with no correction. The quench is many orders of magnitude faster than any real melt's, and the glass has no hydrogen or pores, so a deposited film may be denser or lighter. This composition may crystallise, unmix or lose nitrogen when it is really melted.", "check_against_measurements": "None of these values has been checked against measurements.", "atoms_in_the_cell": {"N": 12, "O": 38, "Si": 16, "Ta": 6, "Y": 6}, "shows_crystalline_order": false, "formation_energy_ev_per_atom": -2.589, "r2scan_gap_ev": 2.959, "hse06_gap_ev": 3.862, "relaxation": {"converged": true, "steps": 12, "energy_change_ev": -0.301, "largest_force_left_ev_per_angstrom": 0.049}, "structure_from_the_learned_potential": {"cubic_cell_side_angstrom": 10.222, "positions_angstrom": {"N": [[0.723, 3.908, 6.435], [9.802, 6.243, 6.451], [9.064, 8.814, 5.389], [0.651, 9.357, 9.529], [3.186, 7.836, 4.92], [9.614, 1.897, 8.697], [2.7, 1.461, 9.245], [2.951, 2.184, 5.275], [1.652, 7.87, 1.398], [0.581, 3.024, 0.692], [7.571, 6.565, 4.521], [10.101, 7.075, 3.46]], "O": [[2.018, 4.183, 8.735], [7.216, 2.686, 7.682], [5.821, 4.077, 9.489], [8.87, 9.402, 2.714], [9.036, 7.856, 0.559], [8.111, 2.953, 0.555], [6.88, 7.636, 1.819], [3.825, 9.173, 10.159], [6.92, 0.198, 4.925], [8.538, 5.194, 2.099], [5.651, 5.135, 1.899], [3.773, 8.485, 2.567], [4.801, 7.066, 6.951], [5.427, 1.52, 9.299], [0.552, 1.999, 3.869], [5.67, 2.555, 5.108], [2.543, 0.359, 1.737], [1.081, 0.608, 6.779], [8.962, 1.54, 5.937], [4.623, 0.888, 6.87], [7.404, 2.163, 3.117], [2.4, 6.398, 7.318], [7.451, 7.474, 7.129], [4.661, 3.383, 7.342], [7.297, 10.076, 0.807], [3.373, 5.114, 0.293], [5.752, 9.159, 8.299], [9.339, 4.573, 9.076], [1.164, 9.193, 3.864], [3.085, 8.996, 7.492], [9.457, 4.609, 4.257], [0.631, 6.678, 9.388], [3.486, 5.85, 2.832], [5.933, 6.65, 9.147], [5.178, 0.897, 3.088], [7.932, 0.076, 7.449], [1.663, 5.57, 4.498], [3.678, 3.182, 1.671]], "Si": [[4.075, 4.801, 1.731], [3.237, 7.637, 6.574], [4.398, 2.28, 6.086], [6.06, 7.648, 7.896], [8.439, 7.211, 5.865], [7.984, 8.787, 1.45], [8.231, 10.193, 5.833], [9.829, 8.704, 3.839], [8.788, 5.987, 3.486], [9.452, 3.127, 9.859], [8.428, 1.637, 7.545], [5.818, 2.864, 8.459], [0.355, 5.152, 5.339], [2.887, 9.071, 1.265], [6.318, 1.467, 4.096], [0.438, 7.941, 0.19]], "Ta": [[1.081, 2.174, 5.625], [0.987, 0.671, 8.665], [0.587, 5.418, 8.009], [4.172, 10.208, 8.556], [2.373, 3.109, 0.105], [2.029, 7.208, 3.444]], "Y": [[6.288, 1.63, 1.177], [4.1, 5.372, 8.485], [3.08, 0.241, 3.777], [7.238, 5.6, 0.384], [5.469, 7.021, 3.336], [9.336, 3.052, 2.602]]}}, "structure_relaxed_by_dft": {"cubic_cell_side_angstrom": 10.222, "positions_angstrom": {"N": [[0.755, 3.908, 6.449], [9.807, 6.228, 6.424], [9.082, 8.823, 5.383], [0.713, 9.506, 9.634], [3.265, 7.867, 4.902], [9.4, 1.91, 8.708], [2.798, 1.56, 9.315], [2.903, 2.132, 5.248], [1.669, 7.849, 1.387], [0.574, 2.811, 0.543], [7.597, 6.588, 4.492], [10.136, 7.072, 3.478]], "O": [[1.974, 4.245, 8.797], [7.142, 2.716, 7.556], [5.776, 4.007, 9.486], [8.898, 9.411, 2.722], [9.086, 7.894, 0.566], [8.073, 3.086, 0.583], [6.907, 7.66, 1.796], [3.814, 9.233, 10.178], [6.924, 0.183, 4.859], [8.583, 5.201, 2.088], [5.659, 5.141, 1.91], [3.807, 8.476, 2.544], [4.824, 7.011, 6.955], [5.5, 1.445, 9.233], [0.469, 1.97, 3.94], [5.613, 2.512, 5.084], [2.514, 0.328, 1.805], [1.092, 0.756, 7.034], [8.966, 1.502, 5.944], [4.561, 0.848, 6.839], [7.384, 2.173, 3.097], [2.422, 6.371, 7.28], [7.468, 7.478, 7.107], [4.605, 3.345, 7.335], [7.373, 10.098, 0.782], [3.411, 5.109, 0.293], [5.713, 9.084, 8.321], [9.367, 4.64, 9.114], [1.193, 9.169, 3.901], [3.125, 8.925, 7.504], [9.48, 4.593, 4.242], [0.6, 6.839, 9.268], [3.49, 5.864, 2.826], [5.989, 6.577, 9.13], [5.194, 0.87, 3.034], [7.793, 0.069, 7.392], [1.687, 5.588, 4.517], [3.635, 3.22, 1.74]], "Si": [[4.079, 4.813, 1.749], [3.271, 7.602, 6.543], [4.339, 2.244, 6.069], [6.083, 7.593, 7.893], [8.468, 7.222, 5.843], [8.026, 8.802, 1.452], [8.213, 10.182, 5.811], [9.859, 8.702, 3.831], [8.824, 5.981, 3.48], [9.378, 3.155, 9.822], [8.317, 1.611, 7.502], [5.787, 2.821, 8.42], [0.372, 5.122, 5.328], [2.885, 9.066, 1.281], [6.298, 1.456, 4.059], [0.47, 8.029, 0.181]], "Ta": [[1.055, 2.168, 5.69], [0.927, 0.909, 8.914], [0.623, 5.484, 8.005], [4.171, 10.149, 8.533], [2.414, 3.13, 0.128], [2.049, 7.197, 3.453]], "Y": [[6.282, 1.582, 1.143], [4.105, 5.35, 8.476], [3.103, 0.166, 3.799], [7.25, 5.501, 0.399], [5.49, 7.054, 3.314], [9.329, 3.014, 2.623]]}}, "run_times": ["a learned potential's quench at 7 K/ps in LAMMPS, 4 melts to a run, 4 runs (399 to 400 atoms): 2,716 to 3,638 s each on 4 vCPUs (AMD EPYC, Intel Xeon).", "a learned potential's quench of 6 small cells in LAMMPS (78 atoms): 240 s on 4 vCPUs (AMD EPYC).", "r²SCAN relaxation, 6 runs (78 to 81 atoms): 41 to 125 s each on 16 vCPUs (AMD EPYC, Intel Xeon).", "r²SCAN single point, 6 runs (78 to 81 atoms): 5 to 12 s each on 16 vCPUs (AMD EPYC).", "HSE06 single point, 6 runs (78 to 81 atoms): 12 to 26 s each on 16 vCPUs (AMD EPYC)."]}